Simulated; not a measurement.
{"material": "Fm-3m Na₂S(110) on Pm-3m LaAlO₃(110)", "family": "junctions of semiconductors and insulators", "design": {"substrate": "LaAlO3 Pm-3m", "film": "Na2S", "fit": 1}, "method": "One abrupt interface between two stoichiometric slabs in vacuum, at 0 K, with the film strained to the substrate. Indices are on the axes of each space group's standard setting. Each crystal was relaxed beforehand in r²SCAN+rVV10 in VASP. The learned potential PET-MAD ranked its faces and endings, and with D3 chose the arrangement, and but for magnetic metals and some other magnets set the film's thinning and inner displacements and each slab's far face, which DFT holds as they are. r²SCAN+rVV10 in our DFT code (PAW, 480 eV, dipole correction) relaxed up to 6 Å on each side of the interface, and the same atoms of each slab alone, for up to three pairs of endings. The values are those of the pair with the highest work of separation less the cost of its two cuts, which is the potential's less what the bare slabs gain in DFT. Band edges are those of the unstrained bulk crystals in HSE06, plus any spin–orbit shift from r²SCAN in VASP, lined up by the atoms' potentials in each slab's middle, and followed to the interface along any field there.", "check_against_measurements": {"summary": "The valence offsets were compared with published measurements on 103 pairs, whatever face was measured, and the conduction offsets on 40, many of them derived from measured gaps. They were 0.91 and 0.93 eV off (root mean square). Half of the valence offsets were within 0.38 eV, but 19 missed by over 1 eV, and the worst by 3.9 eV. Sorted afterwards, those with a face that is said to be made neutral by a partly filled plane, or with a warning of a field, did no better than predicting no change, and those with a gap of over 6 eV were about 1.2 eV off. The work and the dipole are unchecked. About a fifth of the library was added after this comparison: most of its magnets, ordered alloys and semimetals, every crystal of over 24 atoms, and those with Pr, Nd or a noble gas.", "properties": {"valence offset": {"bar": "missed, with a mean error in a change of 0.92 eV, against a bar of 0.35 and 1.76 for predicting no change", "least_change_taken_as_resolved": "0.95 eV"}, "conduction offset": {"bar": "missed, with a mean error in a change of 0.70 eV, against a bar of 0.35 and 1.42 for predicting no change", "least_change_taken_as_resolved": "0.95 eV"}}}, "known_limit": "Our DFT code often warns that a k-mesh, which is shifted off Γ, lacks the crystal's symmetry. For 107 bulk crystals with that warning, the HSE06 gaps were within 0.1 eV of VASP's. Its effect on the slabs is untested.", "warnings": ["Nothing tests how far the two crystals would react in time, or whether this interface could be grown. Other faces, endings or oxygen contents can give very different values."], "caution": "Some of these results are doubtful; see the notes after them.", "substrate": {"formula": "LaAlO3", "space_group": "Pm-3m", "lattice_lengths_A": [3.775, 3.775, 3.775], "face": "(110)", "cells_in_the_ending": 1, "outer_planes_before_relaxing": "O, LaAlO at 1.3 Å, O₂ at 2.7 Å (the cut goes through a plane of O₂, and leaves it partly filled, with O)", "on_the_relaxed_bare_face": "each element's outermost atom lies at a depth of 0.0 Å for O, 0.9 Å for La and 1.1 Å for Al", "hse06_gap_eV": 4.87, "r2scan_rvv10_gap_without_spin_orbit_coupling_eV": 4.0, "spin_orbit_coupling_included": true, "bare_ionisation_energy_eV": 7.39, "bare_electron_affinity_eV": 2.53}, "film": {"formula": "Na2S", "space_group": "Fm-3m", "lattice_lengths_A": [6.476, 6.476, 6.476], "face": "(110)", "cells_in_the_ending": 1, "outer_planes_before_relaxing": "Na₂S, Na₂S at 2.3 Å", "on_the_relaxed_bare_face": "each element's outermost atom lies at a depth of 0.0 Å for Na and 0.0 Å for S", "note": "The lattice lengths are the unstrained crystal's, and the bare levels the strained film's.", "hse06_gap_eV": 3.59, "r2scan_rvv10_gap_without_spin_orbit_coupling_eV": 3.07, "spin_orbit_coupling_included": false, "bare_ionisation_energy_eV": 5.59, "bare_electron_affinity_eV": 2.01}, "fit": "2 cells of Na₂S(110) on 3 of LaAlO₃(110), with [001] along [1-11], in 60.5 Å² and 153 atoms; the film is strained by +1.0% and +1.0% in the plane and −0.5% along its normal", "values": {"valence_offset_eV": 1.35, "conduction_offset_eV": 0.06, "work_of_separation_J_per_m2": 0.65, "shortest_distance_across_A": 2.28, "interface_dipole_eV": -0.46, "alignment": "between types I and II, as the two conduction edges are nearly level"}, "standard_errors": {}, "definitions": {"valence_offset_eV": "The film's valence edge less the substrate's.", "conduction_offset_eV": "The film's conduction edge less the substrate's.", "work_of_separation_J_per_m2": "The energy to part the interface into two relaxed slabs, with the film still strained.", "shortest_distance_across_A": "The shortest distance between an atom of the substrate and one of the film.", "interface_dipole_eV": "How far joining raises the film's levels against the substrate's, from where a common vacuum level puts them."}, "search": ["the learned potential PET-MAD, with D3's dispersion, relaxed 32 placings, and has a work of separation of 0.80 J/m² for this one", "LaAlO₃ ends, before relaxing and in one cell of its face, in O, LaAlO at 1.3 Å, O₂ at 2.7 Å (the cut goes through a plane of O₂, and leaves it partly filled, with O)", "Na₂S ends, before relaxing and in one cell of its face, in Na₂S, Na₂S at 2.3 Å"], "other_endings": [], "bonding": "shortest distance across 2.28 Å (Na–O, the film's atom first); contacts within 1.17 times their covalent radii and 0.7 Å of both atoms' shortest: Na–O 9.9 per nm² at 2.28–2.69 Å, S–La 3.3 per nm² at 2.93–3.16 Å, Na–Al 3.3 per nm² at 3.03–3.05 Å", "structure": {"cell_A": [[3.775, 5.338, 0.0], [-7.55, 5.338, 0.0], [0.0, 0.0, 50.4]], "symbols": "O La Al O O O La Al O O O La Al O O O La Al O O O La Al O O O La Al O O O La Al O O O La Al O O O La Al O O O La Al O O O La Al O O O La Al O O O La Al O O O La Al O O O La Al O O O La Al O O O La Al O O O La Al O O O La Al O O O La Al O O O La Al O O Na Na S Na Na S Na Na S Na Na S Na Na S Na Na S Na Na S Na Na S Na Na S Na Na S Na Na S Na Na S Na Na S Na Na S Na Na S Na Na S", "substrate_atoms": 105, "positions_from_the_learned_potential_A": [[-5.66, 4.32, 7.27], [-3.77, 10.61, 8.23], [-1.89, 8.16, 8.34], [-3.77, 7.87, 8.17], [-1.89, 6.62, 9.48], [-1.89, 9.23, 9.79], [-3.78, 7.99, 10.98], [-5.66, 5.34, 10.95], [0.0, 0.02, 10.95], [-5.66, 4.06, 12.36], [-1.89, 6.72, 12.25], [-3.77, 5.34, 13.63], [-1.89, 8.01, 13.63], [-3.77, 8.01, 13.63], [-1.89, 6.67, 14.96], [-5.66, 4.0, 14.96], [-3.77, 8.01, 16.3], [-1.89, 5.34, 16.3], [-3.77, 5.34, 16.3], [-1.89, 9.34, 17.63], [-1.89, 6.67, 17.63], [-3.77, 5.34, 18.97], [-1.89, 8.01, 18.97], [-3.77, 8.01, 18.97], [-1.86, 6.71, 20.36], [-5.68, 4.04, 20.26], [-3.76, 7.97, 21.61], [-1.93, 5.33, 21.65], [-3.79, 5.37, 21.55], [-1.87, 9.2, 22.84], [-1.9, 6.58, 23.16], [-3.78, 5.25, 24.65], [-1.93, 8.12, 24.28], [-3.79, 7.79, 24.54], [-5.79, 4.2, 25.42], [1.89, 4.32, 7.27], [0.0, 5.28, 8.23], [1.89, 2.82, 8.34], [0.0, 2.53, 8.17], [-5.66, 6.62, 9.48], [1.89, 3.9, 9.79], [-0.0, 2.65, 10.98], [1.89, 5.34, 10.95], [0.0, 5.36, 10.95], [1.89, 4.06, 12.36], [-5.66, 6.72, 12.25], [0.0, 0.0, 13.63], [1.89, 2.67, 13.63], [0.0, 2.67, 13.63], [-5.66, 6.67, 14.96], [1.89, 4.0, 14.96], [0.0, 2.67, 16.3], [-5.66, 5.34, 16.3], [0.0, 0.0, 16.3], [1.89, 4.0, 17.63], [-5.66, 6.67, 17.63], [0.0, 0.0, 18.97], [-5.66, 8.01, 18.97], [0.0, 2.67, 18.97], [-5.67, 6.74, 20.36], [1.89, 4.07, 20.23], [0.01, 2.65, 21.58], [-5.65, 5.34, 21.69], [0.02, 0.06, 21.64], [2.0, 3.9, 22.79], [-5.6, 6.55, 23.17], [-0.03, 0.04, 24.48], [1.91, 2.79, 24.2], [0.02, 2.64, 24.08], [1.89, 4.22, 25.37], [-1.89, 4.32, 7.27], [-3.77, 5.28, 8.23], [-1.89, 2.82, 8.34], [0.0, 7.87, 8.17], [1.89, 6.62, 9.48], [-1.89, 3.9, 9.79], [-0.0, 7.99, 10.98], [-1.89, 5.34, 10.95], [-3.77, 5.36, 10.95], [-1.89, 4.06, 12.36], [-1.89, 1.38, 12.25], [0.0, 5.34, 13.63], [-1.89, 2.67, 13.63], [-3.77, 2.67, 13.63], [-1.89, 1.33, 14.96], [-1.89, 4.0, 14.96], [-0.0, 8.01, 16.3], [1.89, 5.34, 16.3], [0.0, 5.34, 16.3], [-1.89, 4.0, 17.63], [-1.89, 1.33, 17.63], [0.0, 5.34, 18.97], [-1.89, 2.67, 18.97], [-0.0, 8.01, 18.97], [-1.9, 1.38, 20.36], [-1.88, 4.05, 20.24], [-0.03, 8.01, 21.58], [1.92, 5.34, 21.63], [-0.01, 5.31, 21.69], [-2.02, 3.89, 22.8], [1.84, 6.58, 23.14], [0.02, 5.24, 24.22], [-1.86, 2.79, 24.19], [-0.01, 7.8, 24.62], [-1.77, 4.17, 25.36], [-0.91, 0.8, 43.13], [1.14, 3.7, 43.13], [0.12, 6.26, 43.11], [-0.82, 4.93, 40.89], [-2.71, 2.25, 40.89], [0.12, 2.26, 40.97], [-0.82, 0.92, 38.63], [1.06, 3.59, 38.63], [0.12, 6.26, 38.63], [-0.82, 4.92, 36.35], [-2.71, 2.26, 36.35], [0.12, 2.26, 36.35], [-0.82, 0.92, 34.07], [1.06, 3.59, 34.07], [0.12, 6.26, 34.07], [-0.82, 4.92, 31.79], [-2.71, 2.26, 31.79], [0.12, 2.26, 31.79], [-0.93, 0.83, 29.47], [1.07, 3.42, 29.47], [0.11, 6.25, 29.42], [-0.96, 4.55, 27.45], [-2.98, 2.57, 27.0], [-0.04, 1.81, 27.11], [-4.68, 3.47, 43.13], [-2.63, 6.37, 43.13], [-3.65, 8.93, 43.11], [-4.6, 7.59, 40.89], [-6.49, 4.92, 40.89], [-3.65, 4.93, 40.97], [-4.6, 3.59, 38.63], [-2.71, 6.26, 38.63], [-3.65, 8.93, 38.63], [-4.6, 7.59, 36.35], [-6.48, 4.93, 36.35], [-3.65, 4.93, 36.35], [-4.6, 3.59, 34.07], [-2.71, 6.26, 34.07], [-3.65, 8.93, 34.07], [-4.6, 7.59, 31.79], [-6.48, 4.93, 31.79], [-3.65, 4.93, 31.79], [-4.53, 3.63, 29.58], [-2.65, 6.44, 29.65], [-3.67, 8.95, 29.57], [-4.65, 8.01, 27.03], [-6.2, 4.92, 27.54], [-3.62, 5.34, 27.53]], "relaxed_positions_A": [[-5.66, 4.32, 7.27], [-3.77, 10.61, 8.23], [-1.89, 8.16, 8.34], [-3.77, 7.87, 8.17], [-1.89, 6.62, 9.48], [-1.89, 9.23, 9.79], [-3.78, 7.99, 10.98], [-5.66, 5.34, 10.95], [0.0, 0.02, 10.95], [-5.66, 4.06, 12.36], [-1.89, 6.72, 12.25], [-3.77, 5.34, 13.63], [-1.89, 8.01, 13.63], [-3.77, 8.01, 13.63], [-1.89, 6.67, 14.96], [-5.66, 4.0, 14.96], [-3.77, 8.01, 16.3], [-1.89, 5.34, 16.3], [-3.77, 5.34, 16.3], [-1.89, 9.34, 17.63], [-1.89, 6.67, 17.63], [-3.77, 5.34, 18.97], [-1.89, 8.01, 18.97], [-3.77, 8.01, 18.97], [-1.86, 6.72, 20.37], [-5.68, 4.05, 20.26], [-3.76, 7.97, 21.63], [-1.93, 5.33, 21.66], [-3.79, 5.38, 21.56], [-1.86, 9.2, 22.85], [-1.89, 6.59, 23.17], [-3.78, 5.25, 24.64], [-1.93, 8.12, 24.3], [-3.79, 7.79, 24.54], [-5.78, 4.21, 25.42], [1.89, 4.32, 7.27], [0.0, 5.28, 8.23], [1.89, 2.82, 8.34], [0.0, 2.53, 8.17], [-5.66, 6.62, 9.48], [1.89, 3.9, 9.79], [-0.0, 2.65, 10.98], [1.89, 5.34, 10.95], [0.0, 5.36, 10.95], [1.89, 4.06, 12.36], [-5.66, 6.72, 12.25], [0.0, 0.0, 13.63], [1.89, 2.67, 13.63], [0.0, 2.67, 13.63], [-5.66, 6.67, 14.96], [1.89, 4.0, 14.96], [0.0, 2.67, 16.3], [-5.66, 5.34, 16.3], [0.0, 0.0, 16.3], [1.89, 4.0, 17.63], [-5.66, 6.67, 17.63], [0.0, 0.0, 18.97], [-5.66, 8.01, 18.97], [0.0, 2.67, 18.97], [-5.67, 6.74, 20.37], [1.89, 4.08, 20.23], [0.01, 2.65, 21.59], [-5.65, 5.34, 21.69], [0.02, 0.06, 21.65], [2.0, 3.89, 22.8], [-5.6, 6.55, 23.19], [-0.03, 0.04, 24.48], [1.9, 2.8, 24.21], [0.02, 2.64, 24.08], [1.88, 4.22, 25.38], [-1.89, 4.32, 7.27], [-3.77, 5.28, 8.23], [-1.89, 2.82, 8.34], [0.0, 7.87, 8.17], [1.89, 6.62, 9.48], [-1.89, 3.9, 9.79], [-0.0, 7.99, 10.98], [-1.89, 5.34, 10.95], [-3.77, 5.36, 10.95], [-1.89, 4.06, 12.36], [-1.89, 1.38, 12.25], [0.0, 5.34, 13.63], [-1.89, 2.67, 13.63], [-3.77, 2.67, 13.63], [-1.89, 1.33, 14.96], [-1.89, 4.0, 14.96], [0.0, 8.01, 16.3], [1.89, 5.34, 16.3], [0.0, 5.34, 16.3], [-1.89, 4.0, 17.63], [-1.89, 1.33, 17.63], [0.0, 5.34, 18.97], [-1.89, 2.67, 18.97], [0.0, 8.01, 18.97], [-1.91, 1.39, 20.37], [-1.88, 4.06, 20.24], [-0.02, 8.01, 21.6], [1.92, 5.33, 21.64], [-0.01, 5.31, 21.7], [-2.03, 3.89, 22.81], [1.84, 6.59, 23.15], [0.02, 5.25, 24.25], [-1.86, 2.8, 24.21], [-0.0, 7.81, 24.64], [-1.76, 4.18, 25.36], [-0.9, 0.82, 43.19], [1.15, 3.73, 43.2], [0.13, 6.28, 43.17], [-0.81, 4.95, 40.96], [-2.71, 2.28, 40.96], [0.13, 2.28, 41.04], [-0.82, 0.94, 38.7], [1.07, 3.62, 38.7], [0.13, 6.28, 38.7], [-0.82, 4.95, 36.42], [-2.7, 2.28, 36.42], [0.13, 2.28, 36.42], [-0.82, 0.94, 34.14], [1.07, 3.62, 34.14], [0.13, 6.28, 34.14], [-0.82, 4.95, 31.86], [-2.7, 2.28, 31.86], [0.13, 2.28, 31.86], [-0.92, 0.86, 29.5], [1.08, 3.47, 29.54], [0.11, 6.28, 29.47], [-0.96, 4.56, 27.47], [-3.01, 2.6, 27.02], [-0.05, 1.81, 27.1], [-4.68, 3.49, 43.19], [-2.62, 6.4, 43.2], [-3.65, 8.95, 43.17], [-4.59, 7.62, 40.96], [-6.48, 4.95, 40.96], [-3.65, 4.95, 41.04], [-4.59, 3.61, 38.7], [-2.7, 6.28, 38.7], [-3.65, 8.95, 38.7], [-4.59, 7.62, 36.42], [-6.48, 4.95, 36.42], [-3.65, 4.95, 36.42], [-4.59, 3.61, 34.14], [-2.7, 6.28, 34.14], [-3.65, 8.95, 34.14], [-4.59, 7.62, 31.86], [-6.48, 4.95, 31.86], [-3.65, 4.95, 31.86], [-4.52, 3.67, 29.63], [-2.65, 6.46, 29.7], [-3.67, 8.98, 29.62], [-4.67, 8.02, 27.07], [-6.2, 4.91, 27.55], [-3.61, 5.36, 27.56]], "largest_force_eV_per_A": 0.074}, "notes_on_the_results": {"warnings": ["LaAlO₃'s bare levels, and so the dipole, are those of its partly filled plane, and may be far from a real surface's. So may the line-up, where the crystals hardly bond."]}, "run_times": ["structure search with the learned potential PET-MAD and D3 (153 atoms): 229 s on 16 vCPUs (Intel Xeon).", "r²SCAN+rVV10 potentials and edges of a bulk crystal in our DFT code, 2 runs (3 to 5 atoms): 4 s each on 16 vCPUs (AMD EPYC).", "HSE06 band edges of a bulk crystal in our DFT code, 2 runs (3 to 5 atoms): 5 to 6 s each on 16 vCPUs (AMD EPYC).", "r²SCAN+rVV10 relaxation of a slab in our DFT code, 3 runs (48 to 153 atoms): 35 to 342 s each on 16 vCPUs (Intel Xeon).", "r²SCAN+rVV10 single point of a slab in our DFT code, 3 runs (48 to 153 atoms): 13 to 119 s each on 16 vCPUs (AMD EPYC, Intel Xeon)."]}